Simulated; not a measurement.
{"property": "ideal shear strength", "host": "VN", "host_structure": "rock-salt", "load": "shear on (0 0 1) along [1 1 0]", "series": ["Ideal strengths of rock-salt VN", "The ideal strength of rock-salt crystals in shear on (0 0 1) along [1 1 0]"], "definition": "The crystal's (0 0 1) planes, whose normal is z, are sheared evenly towards [1 1 0], which is x, with its atoms and the other five stresses relaxed. The ideal strength is the first peak of the true stress against the engineering strain, along a path that keeps the cell's periodicity and the symmetry that the load leaves. It is an upper bound for a crystal with no defects, and real ones usually fail far below it.", "method": "r²SCAN, PBEsol and RPBE each relaxed the crystal and followed its own path, in VASP 6.6.1 (a patched build), in a cell of 2 atoms with 9,261 k-points and Methfessel–Paxton smearing of 0.2 eV. All values are from plane waves to 600 eV and the PAW datasets V_sv_GW and N_GW_new. Stresses were corrected for the basis's Pulay stress. An optimiser of ours relaxed whatever the load's symmetry leaves free, until what was left should change the stress by about 1% or 0.02 GPa, though a point, even the peak, can be some 6% high where the crystal is about to give way. The highest point was then nudged, within that symmetry, and relaxed again more tightly. A fall of under 2% or 0.12 GPa isn't counted as a peak. The peak is the highest calculated point, so its strain can be off by half a step, and its stress can be about 2% low. The runs had no spin. There is no spin–orbit coupling, zero-point motion or temperature.", "known_errors": "On the cases calculated so far, the main method missed its check against published measurements, most of them taken from abstracts or at second hand: a crystal's lowest limit in shear differed from the stress at an indenter's first pop-in by 38% (1.9 GPa) at the median of 22 crystals, and was the higher in 12, and the order was right in 83% of the pairs whose measurements differ by over 30%. In a sample of cases, a finer k-mesh with less smearing moved most peaks by under 1%, but several metals' by up to 7%. Where a curve pauses, the mesh can also decide whether that pause counts as the first peak, and so change the value severalfold. Single points in a second code, our DFT code, on the same structures gave most peak stresses within 2%, and all over 1 GPa within 6%. A metal's first slope is less certain than its peak. ", "doubts": ["Some of these results are doubtful; see the notes after them."], "peak_stress_GPa": {"r2SCAN": 34.1, "PBEsol": 34.3, "RPBE": 29.5}, "agreement": "The methods span 4.8 GPa, or 15% of their mean size.", "strain_at_the_peak_percent": {"r2SCAN": 38.5, "PBEsol": 38.5, "RPBE": 36.4}, "how_the_path_ends": {"r2SCAN, PBEsol and RPBE": "The stress passes through a smooth peak."}, "earlier_instability": "Whether a distortion that the path forbids sets in earlier wasn't tested.", "peak_stress_over_modulus_under_this_load_r2SCAN": 0.229, "unstrained_crystal": {"space_group": "Fm-3m (225)", "conventional_cell_to_which_the_indices_refer": {"r2SCAN": {"a_ang": 4.099}, "PBEsol": {"a_ang": 4.073}, "RPBE": {"a_ang": 4.141}}, "modulus_under_this_load_from_the_elastic_constants_r2SCAN_GPa": 149, "the_same_from_a_parabola_through_the_path's_first_three_points_r2SCAN_GPa": 151, "structure_r2SCAN": {"cell_ang": [[1.449, 1.449, 2.05], [1.449, -1.449, 2.05], [2.899, 0.0, 0.0]], "atoms_ang": ["V 0.000 0.000 0.000", "N 2.899 0.000 2.050"]}}, "path_r2SCAN": {"columns": ["strain_percent", "stress_GPa", "energy_meV_per_atom", "volume_change_percent", "strain_along_z_percent", "the_V–N_bond_that_stretches_most_ang"], "rows": ["0.0 | 0.0 | 0.0 | 0.0 | 0.0 | 2.05", "1.4 | 2.08 | 0.8 | 0.0 | 0.0 | 2.05", "3.5 | 5.06 | 4.8 | 0.0 | 0.0 | 2.052", "7.0 | 9.62 | 18.7 | 0.0 | 0.2 | 2.058", "10.5 | 13.4 | 40.4 | 0.0 | 0.4 | 2.068", "14.0 | 16.2 | 68.3 | 0.0 | 0.6 | 2.082", "17.5 | 18.7 | 100.9 | 0.0 | 0.9 | 2.099", "21.0 | 21.5 | 138.6 | 0.0 | 1.2 | 2.118", "24.5 | 24.6 | 182.1 | 0.0 | 1.5 | 2.141", "28.0 | 27.9 | 232.2 | 0.1 | 1.9 | 2.166", "31.5 | 30.9 | 288.4 | 0.3 | 2.5 | 2.198", "35.0 | 33.3 | 350.4 | 0.7 | 3.3 | 2.235", "38.5 | 34.1 | 415.6 | 1.5 | 4.7 | 2.287", "40.2 | 33.8 | 448.5 | 2.0 | 5.6 | 2.317", "42.0 | 22.1 | 483.4 | 6.6 | 13.7 | 2.485"]}, "path_PBEsol_strain_percent_and_stress_GPa": "0.0 0.0; 1.4 1.99; 3.5 4.82; 7.0 9.18; 10.5 12.9; 14.0 15.6; 17.5 17.9; 21.0 20.7; 24.5 23.9; 28.0 27.3; 31.5 30.5; 35.0 33.1; 38.5 34.3; 40.2 34.2; 42.0 32.9", "path_RPBE_strain_percent_and_stress_GPa": "0.0 0.0; 1.4 1.82; 3.5 4.45; 7.0 8.5; 10.5 11.9; 14.0 14.4; 17.5 16.6; 21.0 19.2; 24.5 22.1; 28.0 25.0; 31.5 27.5; 35.0 29.2; 36.4 29.5; 38.5 29.0; 42.0 0.93", "at_the_highest_stress_r2SCAN": {"space_group": "C2/m (12)", "stresses_xx_yy_zz_yz_xz_xy_GPa_tension_positive": [0.02, 0.03, 0.03, 0.0, 34.1, 0.0], "bonds_in_the_cell_with_their_lengths_unstrained_and_here_ang": ["2 V–N: 2.05 to 2.29", "4 V–N: 2.05 to 2.02"], "structure": {"cell_ang": [[2.203, 1.44, 2.147], [2.203, -1.44, 2.147], [2.828, 0.0, 0.0]], "atoms_ang": ["V 0.000 0.000 0.000", "N 3.617 0.000 2.147"]}}, "notes_on_the_results": {"doubts": ["In r²SCAN this structure is unstable, or nearly so, even with no load: its lowest phonon is 8.68i THz at q = (1, 0, 0), and its stiffness's least eigenvalue 149 GPa. So the values are those of a crystal that may distort only as far as its cell and symmetry allow.", "At the highest stress, r²SCAN has a state with moments of up to 0.67 μB that is 10.7 meV an atom lower. On the same structure its stress is about 28.9 GPa, against 34.1 without spin."]}, "run_times": ["r²SCAN relaxation of the crystal, in VASP (2 atoms): 240 s on 16 vCPUs (AMD EPYC).", "r²SCAN relaxations along the path, in VASP, 3 runs (2 atoms): 517 to 2,312 s each on 16 vCPUs (AMD EPYC, Intel Xeon).", "r²SCAN single point at the peak, and a trial of moments, in VASP (2 atoms): 683 s on 16 vCPUs (Intel Xeon).", "r²SCAN phonons and stiffness of the unstrained crystal, in VASP (32 atoms): 2,431 s on 32 vCPUs (AMD EPYC).", "PBEsol relaxation of the crystal, in VASP (2 atoms): 30 s on 16 vCPUs (AMD EPYC).", "PBEsol relaxations along the path, in VASP (2 atoms): 1,200 s on 16 vCPUs (AMD EPYC).", "RPBE relaxation of the crystal, in VASP (2 atoms): 35 s on 16 vCPUs (Intel Xeon).", "RPBE relaxations along the path, in VASP, 2 runs (2 atoms): 1,221 to 1,227 s each on 16 vCPUs (AMD EPYC, Intel Xeon)."]}